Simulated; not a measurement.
{"formula": "Ta32N3", "space_group": "P2/m", "property": "plasma frequency and Fermi velocity", "method": {"name": "r²SCAN", "program": "The DFT code and BoltzTraP2 26.3.1", "known_error": "In our tests on 28 metals, its plasma frequencies missed the measured ones by 13% in the median and were mostly too high, most of all in the magnets Fe and FeSn, at 1.7 and 2.6 times the measured."}, "notes": ["BoltzTraP2 interpolated the bands from 5340 irreducible k-points. The sums over the Fermi surface are at 300 K, without spin–orbit coupling. The plasma frequency is Drude's, unscreened. All electrons are taken to have one mean free path λ, which isn't calculated. Correlations that make electrons heavier are left out."], "structure": {"cell": {"a": 9.562, "b": 3.248, "c": 19.118, "beta": 90.67}, "sites": [["Ta", "2m", 0.109, 0, 0.813], ["Ta", "2m", 0.1175, 0, 0.3164], ["Ta", "2m", 0.1286, 0, 0.565], ["Ta", "2m", 0.1537, 0, 0.0763], ["Ta", "2m", 0.3684, 0, 0.9427], ["Ta", "2m", 0.3728, 0, 0.4442], ["Ta", "2m", 0.3789, 0, 0.6911], ["Ta", "2m", 0.3899, 0, 0.1931], ["Ta", "2n", 0.1122, 0.5, 0.942], ["Ta", "2n", 0.1203, 0.5, 0.4411], ["Ta", "2n", 0.1238, 0.5, 0.6877], ["Ta", "2n", 0.1336, 0.5, 0.1939], ["Ta", "2n", 0.3428, 0.5, 0.8248], ["Ta", "2n", 0.3558, 0.5, 0.3262], ["Ta", "2n", 0.375, 0.5, 0.5638], ["Ta", "2n", 0.3881, 0.5, 0.065], ["N", "1a", 0, 0, 0], ["N", "2n", 0.4938, 0.5, 0.7494]], "relaxed_in": "r²SCAN", "starting_structure": "a guess, made by putting other elements into another crystal's structure, and relaxing or resizing it with learned potentials"}, "values": {"plasma_frequency_eV": 4.3, "rms_fermi_velocity_1e5_m_per_s": 3.75, "resistivity_times_mean_free_path_1e-16_ohm_m2": 10.5, "lowest_plasma_frequency_eV": 2.79, "highest_plasma_frequency_eV": 6.28, "resistivity_times_mean_free_path_along_best_axis_1e-16_ohm_m2": 5.1, "resistivity_times_mean_free_path_along_worst_axis_1e-16_ohm_m2": 23.3}, "ground_state": {"method": "r²SCAN", "program": "dft", "energy_above_hull_meV_per_atom": 17, "magnetic_order": "none"}, "notes_on_the_results": {"notes": ["The plasma frequency is 6.28 eV along b, 2.90 at 7° from the normal to the bc plane and 2.79 at 7° from c, with a root mean square of 4.30. On their own k-mesh, these sums have 0.86 states per eV and atom at the Fermi level.", "The resistivity times λ is 5.10 × 10⁻¹⁶ Ω m² along b, 21.6 at 10° from the normal to the bc plane and 23.3 at 10° from c, with a harmonic mean of 10.5."]}, "run_times": {"this_property": ["r²SCAN single point with band energies, 25 runs (35 atoms, 72 k-points): from 33 s (bands at 42 k-points) to 3.3 min (bands at 486 k-points) on 16 vCPUs, summing to 58 min.", "BoltzTraP2, band interpolation and Boltzmann transport, 5 runs (35 atoms): from 4 s (34 bands, 42 irreducible k-points) to 22 s (35 bands, 1,914 irreducible k-points) on 4 vCPUs (Intel Xeon), summing to 43 s.", "BoltzTraP2, band interpolation and Boltzmann transport (35 atoms, 35 bands, 5,340 irreducible k-points): 2.8 min on 32 vCPUs (AMD EPYC).", "Together these used 17 vCPU-hours."]}}